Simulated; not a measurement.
{"formula": "NiCo3Te8", "space_group": "C2/m", "property": "magnetic ground state among collinear orders", "method": {"name": "r²SCAN+rVV10", "program": "dft", "known_error": "On metals of V to Ni other than oxides and halides in our tests, it told rightly whether a magnet has a net moment or is an antiferromagnet in 82 of 96, made strong magnets' net moments 14% too large on average, and gave moments to 13 of 22 that have no magnetic order. Its competing phases and elements may have used any of our builds. Put on one zero, their energies agreed within 0.13 meV per atom in nine of ten, but about one magnetic run in fifty ended in another state."}, "notes": ["The values leave out spin–orbit coupling."], "structure": {"cell": {"a": 10.965, "b": 7.557, "c": 8.519, "beta": 129.79}, "sites": [["Co", "2a", 0, 0, 0], ["Co", "4f", 0.25, 0.25, 0.5], ["Ni", "2b", 0, 0.5, 0], ["Te", "4i", 0.0471, 0, 0.3345], ["Te", "4i", 0.4499, 0, 0.6613], ["Te", "8j", 0.2021, 0.247, 0.1676]], "relaxed_in": "r²SCAN+rVV10", "starting_structure": "a guess, made by putting other elements into a known structure and scaling its cell"}, "values": {"magnetic_order": "none", "kind_of_order_is_decided_in_this_method": true, "net_moment_μB_per_formula_unit": 0.0}, "ground_state": {"method": "r²SCAN+rVV10", "program": "dft", "energy_above_hull_meV_per_atom": 8}, "notes_on_the_results": {"notes": ["No lower state came from starting with parallel or opposed spins."]}}